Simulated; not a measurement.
{"subject": "Diffusion of Ge along the Σ9 (221)[1-10] symmetric tilt boundary of Al (fcc)", "series": ["Solutes and the host's own atoms diffusing along the Σ9 (221)[1-10] symmetric tilt boundary of Al (fcc), in which the moving element changes", "Diffusion of Ge along grain boundaries of Al (fcc), in which the boundary changes", "Diffusion of Ge along the Σ9 (221)[1-10] symmetric tilt boundary of metals, in which the host changes"], "method": "Plane-wave PAW r²SCAN, at a cutoff of 360 eV, with no spin–orbit coupling, zero-point energy, tunnelling or entropy. The periodic cell has 160 sites and one defect, 10.2 Å from its images. Its size is fixed, as are the atoms at its second boundary, 13.7 Å away. The perfect crystal's cell has 108 sites, and meshes that are about as dense. A learned potential proposed the defect's forms and the hops between them, some of several atoms at once, within about 4.5 Å of the boundary. An optimiser of ours then relaxed on r²SCAN's forces the forms that might be lowest, and the forms and saddles of the lowest routes, aiming at 0.03 eV/Å, on 4 k-points and with a Gaussian smearing of 0.25 eV. Those runs had no spin. Each relaxed hop was traced from end to end, in steps that move no atom by more than about 1 Å, so a short one may have no points but its ends and its top. No frequencies were calculated. Each energy is a single point on 22 k-points, with a search for lower electronic states, extrapolated from a smearing of 0.15 eV. There the program solves a few k-points and interpolates to the rest, and the search's trials take a coarser mesh. The other methods are such single points on r²SCAN's deciding structures, on 22 k-points, scaled to their own volume of Al: PBEsol (300 eV, lengths × 1.0048) and RPBE (300 eV, lengths × 1.0177). Lengths, charges and moments are r²SCAN's. A route is a chain of hops that carries Ge on without end, at least partly along the named direction, and its migration barrier is its highest point over that defect's lowest form. A guest and its vacancy or extra atom travel together, within about half the cell's width, so routes on which they part are left out. Each activation energy counts from the lowest state in its own cell, so where the boundary binds the mover it can have a higher one than the crystal and still carry more. An activation energy adds the cost of forming that defect from the lowest state of Ge in the same cell, with the host's atoms taken from or given to the perfect crystal.", "known_errors": "In random cases without a gap, a second search, twice as hard and on another potential, changed the easiest direction's value by 0.03 eV on average (2% of the mean value), and by over 0.1 eV in 4 of 32, and the other direction's by 0.02 eV on average (1% of the mean value), and by over 0.1 eV in 3 of 32. In tests, mostly of metals' grain boundaries, a new search in a cell of about twice the area changed the easiest direction's value by 0.15 eV on average (8% of the mean value), and by over 0.1 eV in 7 of 12, and the other direction's by 0.13 eV on average (6% of the mean value), and by over 0.1 eV in 3 of 11. One ordered boundary or interface at 0 K isn't a real one, which is more disordered and has many routes.", "lab_check": "This sort missed its lab check, of activation energies in metals. Differences between guests in one metal were off by 0.41 eV, or 148% of their measured size. Differences between metals' self-diffusion were off by 0.50 eV, or 54% of their measured size. Most guests' measurements are of the triple product, which includes segregation, and were compared with the route's top over the guest in the perfect crystal. The median of three of our higher-energy boundaries stood for a polycrystal. Each was taken in its easiest direction, though a real polycrystal needs the harder ones too.", "clean_boundary": {"method": "r²SCAN", "crystal": "fcc", "sigma": 9, "disorientation_deg": 38.94, "energy_J_m2": 0.585, "excess_volume_A": 0.42, "work_of_separation_J_m2": 1.55, "roomiest_hole_radius_A": 2.22, "roomiest_hole_radius_in_the_bulk_A": 2.0, "repeat_in_coincidence_cells": 1, "found_by": "A search of 1,382 trials on interatomic potentials, ranked by the learned PET-MAD, varied the grains' slide, the boundary's number of atoms and its repeat, at the crystal's composition. r²SCAN relaxed the lowest candidates, and this is the lowest of those that ended soundly, or the simplest that ties with it. Another form lies within 3% of its energy."}, "in_the_perfect_crystal": [{"defect": "Ge on a site", "searched": {"PET-MAD": {"starts": 5, "forms": 1}, "r²SCAN": {"forms": 1}}, "forms": [{"form": "A", "Ge": {"neighbours_A": {"Al": [2.84, 2.84, 2.84, 2.84, 2.84, 2.84, 2.84, 2.84, 2.84, 2.84, 2.84, 2.84]}, "next_atom_beyond_those_A": 3.99, "Voronoi_volume_A3": 16.2, "from_the_nearest_Al_site_A": 0.0}, "over_the_lowest_form_eV": {"r²SCAN": 0.0}}], "lowest_form_over_the_lowest_state_of_Ge_here_eV": {"r²SCAN": 0.0, "PBEsol": 0.0, "RPBE": 0.0}}, {"defect": "Ge in place of Al, with one Al vacancy", "searched": {"PET-MAD": {"starts": 20, "forms": 5, "paths": 14}, "r²SCAN": {"forms": 2, "paths": 2, "further_tops_looked_at": 3}}, "forms": [{"form": "A", "Ge": {"neighbours_A": {"Al": [2.76, 2.76, 2.77, 2.77, 2.84, 2.85, 2.89, 2.89, 2.89, 2.89, 2.92]}, "next_atom_beyond_those_A": 3.88, "Voronoi_volume_A3": 17.5, "from_the_nearest_Al_site_A": 0.12}, "emptiest_Al_site_before_it_was_emptied": {"neighbours_A": {"Al": [2.82, 2.82, 2.82, 2.82, 2.82, 2.82, 2.82, 2.82, 2.82, 2.82, 2.82, 2.82]}, "next_atom_beyond_those_A": 3.99, "Voronoi_volume_A3": 15.9}, "nearest_atom_to_that_site_now_A": 2.71, "Ge_to_that_A": 2.71, "over_the_lowest_form_eV": {"r²SCAN": 0.0}}, {"form": "B", "Ge": {"neighbours_A": {"Al": [2.82, 2.83, 2.84, 2.84, 2.84, 2.84, 2.84, 2.84, 2.84, 2.84, 2.87, 2.87]}, "next_atom_beyond_those_A": 3.98, "Voronoi_volume_A3": 16.3, "from_the_nearest_Al_site_A": 0.01}, "emptiest_Al_site_before_it_was_emptied": {"neighbours_A": {"Al": [2.82, 2.82, 2.82, 2.82, 2.82, 2.82, 2.82, 2.82, 2.82, 2.82, 2.82, 2.82]}, "next_atom_beyond_those_A": 3.99, "Voronoi_volume_A3": 15.9}, "nearest_atom_to_that_site_now_A": 2.76, "Ge_to_that_A": 4.89, "over_the_lowest_form_eV": {"r²SCAN": 0.14}}], "lowest_form_over_the_lowest_state_of_Ge_here_eV": {"r²SCAN": 0.58, "PBEsol": 0.65, "RPBE": 0.53}, "main_hops": [{"hop": 1, "between_forms": ["A", "A"], "atoms_that_move_A": [["Ge", 2.59]], "Ge_at_the_top": {"neighbours_A": {"Al": [2.56, 2.56, 2.56, 2.56]}, "next_atom_beyond_those_A": 3.08, "Voronoi_volume_A3": 19.9}, "top_over_its_two_ends_eV": {"r²SCAN": [0.47, 0.47]}, "top_over_the_lowest_form_eV": {"r²SCAN": 0.47}}, {"hop": 2, "between_forms": ["A", "B"], "atoms_that_move_A": [["Al", 2.71]], "Al_at_the_top": {"neighbours_A": {"Al": [2.58, 2.58, 2.59, 2.59, 3.03, 3.05, 3.07, 3.08]}, "next_atom_beyond_those_A": 3.67, "Voronoi_volume_A3": 19.9}, "top_over_its_two_ends_eV": {"r²SCAN": [0.79, 0.64]}, "top_over_the_lowest_form_eV": {"r²SCAN": 0.79}}], "lowest_route_in_any_direction": {"hops_in_a_repeat": 7, "repeat_A": 2.83, "highest_hop": 2, "migration_barrier_eV": {"r²SCAN": 0.79, "PBEsol": 0.64, "RPBE": 0.61}}}, {"defect": "Ge as an interstitial, or on a site beside an interstitial Al atom", "not_calculated": "The learned potential put this defect's forms, and any routes that it found, over 1 eV above another's."}], "at_the_boundary": [{"defect": "Ge on a site", "searched": {"PET-MAD": {"starts": 22, "forms": 6}, "r²SCAN": {"forms": 2}}, "forms": [{"form": "A", "Ge": {"height_A": 0.63, "neighbours_A": {"Al": [2.66, 2.76, 2.76, 2.78, 2.79, 2.8, 2.85, 2.85, 2.85, 2.87]}, "next_atom_beyond_those_A": 3.89, "Voronoi_volume_A3": 17.1, "from_the_nearest_Al_site_A": 0.04}, "over_the_lowest_form_eV": {"r²SCAN": 0.0}}, {"form": "B", "Ge": {"height_A": 1.24, "neighbours_A": {"Al": [2.65, 2.74, 2.74, 2.79, 2.83, 2.83, 2.84, 2.84, 2.9, 2.91]}, "next_atom_beyond_those_A": 3.55, "Voronoi_volume_A3": 17.5, "from_the_nearest_Al_site_A": 0.01}, "over_the_lowest_form_eV": {"r²SCAN": 0.02}}], "lowest_form_over_the_lowest_state_of_Ge_here_eV": {"r²SCAN": 0.0, "PBEsol": 0.0, "RPBE": 0.0}}, {"defect": "Ge in place of Al, with one Al vacancy", "searched": {"PET-MAD": {"starts": 148, "forms": 135, "paths": 484}, "r²SCAN": {"forms": 14, "paths": 13, "further_tops_looked_at": 6}}, "forms": [{"form": "A", "Ge": {"height_A": 0.63, "neighbours_A": {"Al": [2.68, 2.68, 2.73, 2.74, 2.78, 2.81, 2.82, 2.86, 2.92]}, "next_atom_beyond_those_A": 3.87, "Voronoi_volume_A3": 18.5, "from_the_nearest_Al_site_A": 0.09}, "emptiest_Al_site_before_it_was_emptied": {"height_A": 1.24, "neighbours_A": {"Al": [2.68, 2.76, 2.76, 2.8, 2.82, 2.82, 2.82, 2.82, 2.87, 2.87]}, "next_atom_beyond_those_A": 3.53, "Voronoi_volume_A3": 17.5}, "nearest_atom_to_that_site_now_A": 2.58, "Ge_to_that_A": 2.67, "over_the_lowest_form_eV": {"r²SCAN": 0.0}}, {"form": "B", "Ge": {"height_A": 1.28, "neighbours_A": {"Al": [2.64, 2.66, 2.75, 2.76, 2.76, 2.8, 2.86, 2.9, 2.94]}, "next_atom_beyond_those_A": 3.59, "Voronoi_volume_A3": 18.6, "from_the_nearest_Al_site_A": 0.06}, "emptiest_Al_site_before_it_was_emptied": {"height_A": 1.24, "neighbours_A": {"Al": [2.68, 2.76, 2.76, 2.8, 2.82, 2.82, 2.82, 2.82, 2.87, 2.87]}, "next_atom_beyond_those_A": 3.53, "Voronoi_volume_A3": 17.5}, "nearest_atom_to_that_site_now_A": 2.56, "Ge_to_that_A": 2.78, "over_the_lowest_form_eV": {"r²SCAN": 0.02}}, {"form": "C", "Ge": {"height_A": 0.53, "neighbours_A": {"Al": [2.76, 2.76, 2.76, 2.77, 2.81, 2.82, 2.84, 2.84, 2.87]}, "next_atom_beyond_those_A": 3.83, "Voronoi_volume_A3": 20.1, "from_the_nearest_Al_site_A": 0.08}, "emptiest_Al_site_before_it_was_emptied": {"height_A": 1.24, "neighbours_A": {"Al": [2.68, 2.76, 2.76, 2.8, 2.82, 2.82, 2.82, 2.82, 2.87, 2.87]}, "next_atom_beyond_those_A": 3.53, "Voronoi_volume_A3": 17.5}, "nearest_atom_to_that_site_now_A": 2.61, "Ge_to_that_A": 2.61, "over_the_lowest_form_eV": {"r²SCAN": 0.08}}, {"form": "D", "Ge": {"height_A": 0.64, "neighbours_A": {"Al": [2.62, 2.66, 2.72, 2.76, 2.77, 2.78, 2.81, 2.88, 2.88]}, "next_atom_beyond_those_A": 3.73, "Voronoi_volume_A3": 17.6, "from_the_nearest_Al_site_A": 0.08}, "emptiest_Al_site_before_it_was_emptied": {"height_A": 0.6, "neighbours_A": {"Al": [2.68, 2.76, 2.76, 2.79, 2.79, 2.8, 2.82, 2.82, 2.82, 2.82]}, "next_atom_beyond_those_A": 3.89, "Voronoi_volume_A3": 16.9}, "nearest_atom_to_that_site_now_A": 2.5, "Ge_to_that_A": 2.76, "over_the_lowest_form_eV": {"r²SCAN": 0.11}}, {"form": "E", "Ge": {"height_A": 0.61, "neighbours_A": {"Al": [2.62, 2.67, 2.73, 2.77, 2.77, 2.78, 2.8, 2.82, 2.86]}, "next_atom_beyond_those_A": 3.45, "Voronoi_volume_A3": 17.2, "from_the_nearest_Al_site_A": 0.02}, "emptiest_Al_site_before_it_was_emptied": {"height_A": 0.6, "neighbours_A": {"Al": [2.68, 2.76, 2.76, 2.79, 2.79, 2.8, 2.82, 2.82, 2.82, 2.82]}, "next_atom_beyond_those_A": 3.89, "Voronoi_volume_A3": 16.9}, "nearest_atom_to_that_site_now_A": 1.82, "Ge_to_that_A": 2.83, "host_atoms_well_off_their_sites": 1, "over_the_lowest_form_eV": {"r²SCAN": 0.12}}, {"form": "F", "Ge": {"height_A": 1.24, "neighbours_A": {"Al": [2.69, 2.75, 2.76, 2.79, 2.82, 2.83, 2.84, 2.87, 2.88, 2.89]}, "next_atom_beyond_those_A": 3.56, "Voronoi_volume_A3": 17.7, "from_the_nearest_Al_site_A": 0.01}, "emptiest_Al_site_before_it_was_emptied": {"height_A": 1.24, "neighbours_A": {"Al": [2.68, 2.76, 2.76, 2.8, 2.82, 2.82, 2.82, 2.82, 2.87, 2.87]}, "next_atom_beyond_those_A": 3.53, "Voronoi_volume_A3": 17.5}, "nearest_atom_to_that_site_now_A": 2.58, "Ge_to_that_A": 5.1, "over_the_lowest_form_eV": {"r²SCAN": 0.16}}, {"form": "G", "Ge": {"height_A": 0.6, "neighbours_A": {"Al": [2.69, 2.74, 2.77, 2.78, 2.79, 2.81, 2.81, 2.81, 2.86, 2.88]}, "next_atom_beyond_those_A": 3.88, "Voronoi_volume_A3": 17.0, "from_the_nearest_Al_site_A": 0.04}, "emptiest_Al_site_before_it_was_emptied": {"height_A": 0.6, "neighbours_A": {"Al": [2.68, 2.76, 2.76, 2.79, 2.79, 2.8, 2.82, 2.82, 2.82, 2.82]}, "next_atom_beyond_those_A": 3.89, "Voronoi_volume_A3": 16.9}, "nearest_atom_to_that_site_now_A": 1.74, "Ge_to_that_A": 4.66, "host_atoms_well_off_their_sites": 1, "over_the_lowest_form_eV": {"r²SCAN": 0.2}}, {"form": "H", "Ge": {"height_A": 0.06, "neighbours_A": {"Al": [2.84, 2.85, 2.92, 2.92, 2.93, 2.94, 2.98, 3.08, 3.14, 3.23, 3.44]}, "next_atom_beyond_those_A": 3.75, "Voronoi_volume_A3": 21.1, "from_the_nearest_Al_site_A": 1.23}, "emptiest_Al_site_before_it_was_emptied": {"height_A": 0.6, "neighbours_A": {"Al": [2.68, 2.76, 2.76, 2.79, 2.79, 2.8, 2.82, 2.82, 2.82, 2.82]}, "next_atom_beyond_those_A": 3.89, "Voronoi_volume_A3": 16.9}, "nearest_atom_to_that_site_now_A": 1.77, "Ge_to_that_A": 1.77, "over_the_lowest_form_eV": {"r²SCAN": 0.22}}, {"form": "I", "Ge": {"height_A": 1.16, "neighbours_A": {"Al": [2.8, 2.81, 2.81, 2.81, 2.81, 2.83, 2.83, 2.9, 2.9]}, "next_atom_beyond_those_A": 3.58, "Voronoi_volume_A3": 20.3, "from_the_nearest_Al_site_A": 0.16}, "emptiest_Al_site_before_it_was_emptied": {"height_A": 0.6, "neighbours_A": {"Al": [2.68, 2.76, 2.76, 2.79, 2.79, 2.8, 2.82, 2.82, 2.82, 2.82]}, "next_atom_beyond_those_A": 3.89, "Voronoi_volume_A3": 16.9}, "nearest_atom_to_that_site_now_A": 2.53, "Ge_to_that_A": 2.53, "over_the_lowest_form_eV": {"r²SCAN": 0.23}}], "lowest_form_over_the_lowest_state_of_Ge_here_eV": {"r²SCAN": 0.36, "PBEsol": 0.5, "RPBE": 0.38}, "main_hops": [{"hop": 1, "between_forms": ["E", "D"], "atoms_that_move_A": [["Ge", 2.77], ["Al", 1.04]], "Ge_at_the_top": {"height_A": 0.49, "neighbours_A": {"Al": [2.52, 2.56, 2.56, 2.61, 2.75]}, "next_atom_beyond_those_A": 3.07, "Voronoi_volume_A3": 19.5}, "top_over_its_two_ends_eV": {"r²SCAN": [0.15, 0.15]}, "top_over_the_lowest_form_eV": {"r²SCAN": 0.26}}, {"hop": 2, "between_forms": ["A", "A"], "atoms_that_move_A": [["Al", 2.78]], "Al_at_the_top": {"height_A": 0.34, "neighbours_A": {"Ge": [2.53], "Al": [2.69, 2.72, 2.87, 2.89, 3.01, 3.03, 3.05]}, "next_atom_beyond_those_A": 3.37, "Voronoi_volume_A3": 21.1}, "top_over_its_two_ends_eV": {"r²SCAN": [0.35, 0.35]}, "top_over_the_lowest_form_eV": {"r²SCAN": 0.35}}, {"hop": 3, "between_forms": ["E", "A"], "atoms_that_move_A": [["Al", 2.53], ["Al", 1.03]], "Al_at_the_top": {"height_A": 0.32, "neighbours_A": {"Al": [2.58, 2.64, 2.86, 2.89, 3.01, 3.03, 3.12], "Ge": [2.68]}, "next_atom_beyond_those_A": 3.42, "Voronoi_volume_A3": 19.9}, "top_over_its_two_ends_eV": {"r²SCAN": [0.3, 0.41]}, "top_over_the_lowest_form_eV": {"r²SCAN": 0.41}}, {"hop": 4, "between_forms": ["H", "G"], "atoms_that_move_A": [["Al", 2.58], ["Ge", 1.81], ["Al", 1.11]], "Ge_at_the_top": {"height_A": 0.45, "neighbours_A": {"Al": [2.73, 2.76, 2.78, 2.82, 2.84, 2.86, 2.89, 2.93, 2.96, 3.08]}, "next_atom_beyond_those_A": 3.65, "Voronoi_volume_A3": 18.6}, "top_over_its_two_ends_eV": {"r²SCAN": [0.29, 0.3]}, "top_over_the_lowest_form_eV": {"r²SCAN": 0.51}}, {"hop": 5, "between_forms": ["one that isn't listed", "F"], "atoms_that_move_A": [["Al", 2.51], ["Al", 1.22]], "Al_at_the_top": {"height_A": 0.42, "neighbours_A": {"Al": [2.59, 2.65, 2.69, 2.79, 2.88, 2.92, 3.2, 3.25]}, "next_atom_beyond_those_A": 3.3, "Voronoi_volume_A3": 19.9}, "top_over_the_lowest_form_eV": {"r²SCAN": 0.52}}, {"hop": 6, "between_forms": ["G", "one that isn't listed"], "atoms_that_move_A": [["Al", 2.52], ["Al", 1.09]], "Al_at_the_top": {"height_A": 0.36, "neighbours_A": {"Al": [2.59, 2.66, 2.69, 2.82, 2.9, 2.94, 3.06, 3.19]}, "next_atom_beyond_those_A": 3.34, "Voronoi_volume_A3": 19.8}, "top_over_the_lowest_form_eV": {"r²SCAN": 0.53}}, {"hop": 7, "between_forms": ["F", "I"], "atoms_that_move_A": [["Al", 2.58]], "Al_at_the_top": {"height_A": 0.32, "neighbours_A": {"Al": [2.59, 2.66, 2.72, 2.8, 2.83]}, "next_atom_beyond_those_A": 3.18, "Voronoi_volume_A3": 20.7}, "top_over_its_two_ends_eV": {"r²SCAN": [0.41, 0.34]}, "top_over_the_lowest_form_eV": {"r²SCAN": 0.57}}], "lowest_route_along_[1-10]": {"hops_in_a_repeat": 5, "repeat_A": {"[1-10]": 2.82, "[11-4]": 0.0}, "highest_hop": 3, "migration_barrier_eV": {"r²SCAN": 0.41, "PBEsol": 0.17, "RPBE": 0.23}}, "lowest_route_along_[11-4]": {"hops_in_a_repeat": 20, "repeat_A": {"[1-10]": 2.82, "[11-4]": 8.47}, "highest_hop": 7, "migration_barrier_eV": {"r²SCAN": 0.57, "PBEsol": 0.38, "RPBE": 0.37}}}, {"defect": "Ge as an interstitial, or on a site beside an interstitial Al atom", "searched": {"PET-MAD": {"starts": 142, "forms": 34, "paths": 630}, "r²SCAN": {"forms": 5, "paths": 5, "further_tops_looked_at": 3}}, "forms": [{"form": "A", "Ge": {"height_A": 0.5, "neighbours_A": {"Al": [2.46, 2.51, 2.52, 2.59, 2.64, 2.65, 2.66, 2.66]}, "next_atom_beyond_those_A": 3.53, "Voronoi_volume_A3": 14.8, "from_the_nearest_Al_site_A": 2.12}, "over_the_lowest_form_eV": {"r²SCAN": 0.0}}, {"form": "B", "Ge": {"height_A": 0.74, "neighbours_A": {"Al": [2.54, 2.57, 2.57, 2.58, 2.82, 2.82, 2.96]}, "next_atom_beyond_those_A": 3.24, "Voronoi_volume_A3": 17.3, "from_the_nearest_Al_site_A": 0.58}, "Al_atom_farthest_off_a_site": {"height_A": 0.35, "neighbours_A": {"Al": [2.53, 2.54, 2.58, 2.64, 2.65, 2.8, 2.8], "Ge": [2.58]}, "next_atom_beyond_those_A": 3.33, "Voronoi_volume_A3": 15.6, "from_the_nearest_Al_site_A": 2.01}, "Ge_to_that_A": 2.58, "host_atoms_well_off_their_sites": 1, "over_the_lowest_form_eV": {"r²SCAN": 0.13}}, {"form": "C", "Ge": {"height_A": 0.67, "neighbours_A": {"Al": [2.66, 2.74, 2.75, 2.8, 2.82, 2.83, 2.83, 2.84, 2.87, 3.02]}, "next_atom_beyond_those_A": 3.86, "Voronoi_volume_A3": 17.5, "from_the_nearest_Al_site_A": 0.11}, "Al_atom_farthest_off_a_site": {"height_A": 0.52, "neighbours_A": {"Al": [2.49, 2.5, 2.57, 2.59, 2.61, 2.62, 2.68, 2.68]}, "next_atom_beyond_those_A": 3.34, "Voronoi_volume_A3": 14.9, "from_the_nearest_Al_site_A": 2.12}, "Ge_to_that_A": 3.92, "host_atoms_well_off_their_sites": 1, "over_the_lowest_form_eV": {"r²SCAN": 0.23}}, {"form": "D", "Ge": {"height_A": 0.41, "neighbours_A": {"Al": [2.6, 2.63, 2.69, 2.7, 2.71, 2.77, 2.94, 2.96, 2.97, 3.06]}, "next_atom_beyond_those_A": 3.48, "Voronoi_volume_A3": 17.0, "from_the_nearest_Al_site_A": 0.39}, "Al_atom_farthest_off_a_site": {"height_A": 0.58, "neighbours_A": {"Al": [2.48, 2.5, 2.61, 2.63, 2.65, 2.69, 2.81, 3.07], "Ge": [2.6]}, "next_atom_beyond_those_A": 3.49, "Voronoi_volume_A3": 15.1, "from_the_nearest_Al_site_A": 2.03}, "Ge_to_that_A": 2.6, "host_atoms_well_off_their_sites": 1, "over_the_lowest_form_eV": {"r²SCAN": 0.35}}], "lowest_form_over_the_lowest_state_of_Ge_here_eV": {"r²SCAN": 0.52, "PBEsol": 0.44, "RPBE": 0.45}, "main_hops": [{"hop": 1, "between_forms": ["A", "B"], "atoms_that_move_A": [["Ge", 2.16], ["Al", 1.93]], "Ge_at_the_top": {"height_A": 0.57, "neighbours_A": {"Al": [2.43, 2.45, 2.61, 2.64, 2.74, 2.81, 2.82]}, "next_atom_beyond_those_A": 3.15, "Voronoi_volume_A3": 16.5}, "top_over_its_two_ends_eV": {"r²SCAN": [0.43, 0.3]}, "top_over_the_lowest_form_eV": {"r²SCAN": 0.43}}, {"hop": 2, "between_forms": ["A", "D"], "atoms_that_move_A": [["Al", 2.09], ["Ge", 2.02]], "Ge_at_the_top": {"height_A": 0.04, "neighbours_A": {"Al": [2.5, 2.58, 2.58, 2.58, 2.62, 2.8, 3.01]}, "next_atom_beyond_those_A": 3.33, "Voronoi_volume_A3": 17.0}, "top_over_its_two_ends_eV": {"r²SCAN": [0.49, 0.14]}, "top_over_the_lowest_form_eV": {"r²SCAN": 0.49}}, {"hop": 3, "between_forms": ["C", "D"], "atoms_that_move_A": [["Al", 2.48], ["Al", 2.4]], "Al_at_the_top": {"height_A": 0.54, "neighbours_A": {"Al": [2.49, 2.5, 2.74, 2.76, 2.81, 2.91, 3.01, 3.1, 3.15], "Ge": [2.64]}, "next_atom_beyond_those_A": 3.7, "Voronoi_volume_A3": 16.7}, "top_over_its_two_ends_eV": {"r²SCAN": [0.56, 0.44]}, "top_over_the_lowest_form_eV": {"r²SCAN": 0.79}}], "lowest_route_along_[1-10]": {"hops_in_a_repeat": 2, "repeat_A": {"[1-10]": 2.82, "[11-4]": 0.0}, "highest_hop": 1, "migration_barrier_eV": {"r²SCAN": 0.43, "PBEsol": 0.33, "RPBE": 0.28}}, "lowest_route_along_[11-4]": {"hops_in_a_repeat": 10, "repeat_A": {"[1-10]": 2.82, "[11-4]": 8.47}, "highest_hop": 3, "migration_barrier_eV": {"r²SCAN": 0.79, "PBEsol": 0.62, "RPBE": 0.53}}}], "result": {"in the perfect crystal": {"carried_in_r²SCAN_by": "Ge in place of Al, with one Al vacancy", "activation_energy_eV": {"r²SCAN": 1.37, "PBEsol": 1.29, "RPBE": 1.14}}, "along [1-10]": {"carried_in_r²SCAN_by": "Ge in place of Al, with one Al vacancy", "activation_energy_eV": {"r²SCAN": 0.78, "PBEsol": 0.67, "RPBE": 0.61}}, "along [11-4]": {"carried_in_r²SCAN_by": "Ge in place of Al, with one Al vacancy", "activation_energy_eV": {"r²SCAN": 0.94, "PBEsol": 0.87, "RPBE": 0.76}}, "segregation_energy_eV_negative_if_bound": {"r²SCAN": -0.33, "PBEsol": -0.23, "RPBE": -0.23}, "easiest_top_over_the_lowest_state_in_the_perfect_crystal_eV": {"r²SCAN": 0.45, "PBEsol": 0.44, "RPBE": 0.39}, "easiest_direction_less_the_perfect_crystal_eV": {"r²SCAN": -0.59, "PBEsol": -0.62, "RPBE": -0.52}, "agreement": "The methods agree on the sign. In r²SCAN, PBEsol and RPBE the activation energy is lower along the boundary. They span 0.10 eV, or 16% of the largest.", "with_the_segregation_energy_counted": {"about": "That difference plus the segregation energy is the change in the activation energy of the flux of Ge, while it's dilute and in equilibrium with the perfect crystal. A strongly bound one soon fills its sites, and then gains less.", "easiest_direction_less_the_perfect_crystal_eV": {"r²SCAN": -0.92, "PBEsol": -0.85, "RPBE": -0.75}, "agreement": "The methods agree on the sign. In r²SCAN, PBEsol and RPBE that flux has a lower activation energy along the boundary. They span 0.17 eV, or 18% of the largest."}, "log10_rates": {"about": "The common logarithm of (kT/h) exp(−E/kT), per second, with that activation energy as E. The prefactor is assumed, and entropies and correlation are left out, so it may be off by a few powers of ten.", "at_100_C": {"easiest direction": {"r²SCAN": 2.4, "PBEsol": 3.8, "RPBE": 4.7, "spread": 2.3}, "perfect crystal": {"r²SCAN": -5.6, "PBEsol": -4.5, "RPBE": -2.5, "spread": 3.1}}, "at_400_C": {"easiest direction": {"r²SCAN": 7.3, "PBEsol": 8.1, "RPBE": 8.6, "spread": 1.3}, "perfect crystal": {"r²SCAN": 2.9, "PBEsol": 3.5, "RPBE": 4.6, "spread": 1.7}}}}, "structures": {"of": "Ge in place of Al, with one Al vacancy, at the boundary, relaxed in r²SCAN", "cell_A": [[5.6493, 8.4739, 0.0], [-5.6493, 8.4739, 0.0], [0.0, 0.0, 27.4656]], "boundary_at_z_A": 13.73, "symbols": "Al Al Al Al Al Al Al Al Al Al Al Al Al Al Al Al Al Al Al Al Al Al Al Al Al Al Al Al Al Al Al Al Al Al Al Al Al Al Al Al Al Al Al Al Al Al Al Al Al Al Al Al Al Al Al Al Al Al Al Al Al Al Al Al Al Al Al Al Al Al Al Al Al Al Al Al Al Al Al Al Al Al Al Al Al Al Al Al Al Al Al Al Al Al Al Al Al Al Al Al Al Al Al Al Al Al Al Al Al Al Al Al Al Al Al Al Al Al Al Al Al Al Al Al Al Al Al Al Al Al Al Al Al Al Al Al Al Al Al Al Al Al Al Al Al Al Al Al Al Al Al Al Al Al Al Al Al Al Ge", "lowest_form_A": [[-1.41, 13.68, 0.6], [-2.82, 15.96, 1.24], [-1.41, 9.91, 1.79], [-2.82, 14.15, 25.67], [-1.41, 11.72, 26.23], [-2.82, 9.44, 26.87], [1.41, 5.2, 0.6], [0.0, 7.48, 1.24], [1.41, 1.44, 1.79], [0.0, 5.68, 25.67], [1.41, 3.25, 26.23], [0.0, 0.96, 26.87], [1.41, 13.68, 0.6], [0.0, 15.96, 1.24], [1.41, 9.91, 1.79], [0.0, 14.15, 25.67], [1.41, 11.72, 26.23], [0.0, 9.44, 26.87], [4.24, 13.68, 0.6], [2.82, 15.96, 1.24], [4.24, 9.91, 1.79], [2.82, 14.15, 25.67], [4.24, 11.72, 26.23], [2.82, 9.44, 26.87], [-2.83, 12.22, 2.51], [-1.41, 14.58, 3.25], [-2.82, 8.49, 3.85], [-1.41, 10.82, 4.54], [-2.82, 13.17, 5.21], [-1.41, 15.55, 5.86], [-2.82, 9.42, 6.53], [-1.41, 11.78, 7.22], [-2.82, 14.12, 7.86], [-1.41, 16.5, 8.54], [-2.83, 10.37, 9.21], [-1.41, 12.72, 9.92], [-2.8, 15.05, 10.51], [-1.42, 8.97, 11.22], [-2.81, 11.3, 11.92], [-1.42, 11.81, 14.25], [-2.83, 9.48, 14.95], [-1.42, 15.5, 15.52], [-2.83, 13.2, 16.21], [-1.42, 10.85, 16.95], [-2.84, 16.93, 17.54], [-1.42, 14.6, 18.24], [-2.83, 12.26, 18.91], [-1.42, 9.88, 19.58], [-2.83, 16.01, 20.25], [-1.42, 13.66, 20.92], [-2.83, 11.31, 21.58], [-1.42, 8.93, 22.25], [-2.83, 15.06, 22.93], [-1.42, 12.72, 23.62], [-2.82, 10.35, 24.21], [-1.41, 16.46, 24.95], [0.0, 3.74, 2.52], [1.41, 6.11, 3.25], [0.0, 0.02, 3.84], [1.42, 2.35, 4.53], [0.0, 4.69, 5.21], [1.41, 7.08, 5.87], [0.0, 0.94, 6.53], [1.41, 3.29, 7.21], [0.0, 5.65, 7.87], [1.42, 8.02, 8.55], [0.0, 1.9, 9.21], [1.42, 4.24, 9.91], [0.0, 6.61, 10.5], [1.4, 0.5, 11.25], [-0.0, 2.81, 11.92], [1.43, 5.27, 12.52], [-0.04, 7.53, 13.13], [1.42, 3.28, 14.3], [0.0, 0.97, 14.92], [1.38, 7.03, 15.51], [-0.01, 4.72, 16.22], [1.4, 2.37, 16.95], [-0.02, 8.47, 17.56], [1.4, 6.12, 18.24], [-0.01, 3.78, 18.91], [1.4, 1.41, 19.58], [-0.01, 7.53, 20.25], [1.4, 5.18, 20.92], [-0.0, 2.83, 21.58], [1.41, 0.46, 22.25], [-0.01, 6.59, 22.93], [1.41, 4.25, 23.62], [-0.0, 1.88, 24.21], [1.41, 7.98, 24.95], [0.0, 12.22, 2.51], [1.42, 14.58, 3.25], [0.0, 8.49, 3.84], [1.42, 10.82, 4.53], [0.0, 13.17, 5.21], [1.42, 15.55, 5.87], [0.0, 9.42, 6.53], [1.42, 11.77, 7.2], [0.0, 14.12, 7.87], [1.4, 16.49, 8.56], [-0.0, 10.37, 9.2], [1.4, 12.7, 9.89], [-0.02, 15.05, 10.52], [1.4, 8.97, 11.23], [-0.02, 11.29, 11.91], [1.39, 13.7, 12.48], [-0.05, 15.89, 13.12], [1.4, 11.73, 14.29], [-0.03, 9.48, 14.96], [1.4, 15.51, 15.51], [-0.01, 13.2, 16.21], [1.4, 10.84, 16.95], [-0.01, 16.93, 17.55], [1.4, 14.6, 18.24], [-0.01, 12.25, 18.91], [1.4, 9.88, 19.59], [-0.0, 16.0, 20.25], [1.41, 13.65, 20.92], [-0.0, 11.3, 21.58], [1.41, 8.93, 22.26], [-0.0, 15.06, 22.93], [1.41, 12.72, 23.62], [-0.0, 10.35, 24.21], [1.41, 16.46, 24.95], [2.82, 12.22, 2.52], [4.24, 14.58, 3.25], [2.83, 8.49, 3.84], [4.24, 10.82, 4.53], [2.83, 13.16, 5.2], [4.24, 15.55, 5.87], [2.83, 9.42, 6.54], [4.24, 11.77, 7.21], [2.83, 14.12, 7.87], [4.24, 16.5, 8.53], [2.82, 10.37, 9.2], [4.24, 12.7, 9.89], [2.83, 15.08, 10.49], [4.24, 8.97, 11.22], [2.82, 11.29, 11.91], [4.24, 13.7, 12.5], [2.81, 15.98, 13.13], [4.23, 11.72, 14.31], [2.8, 9.43, 14.9], [4.22, 15.5, 15.52], [2.81, 13.19, 16.21], [4.22, 10.83, 16.95], [2.82, 16.94, 17.56], [4.23, 14.6, 18.24], [2.82, 12.25, 18.91], [4.23, 9.88, 19.58], [2.82, 16.0, 20.25], [4.23, 13.65, 20.92], [2.82, 11.31, 21.59], [4.23, 8.93, 22.25], [2.82, 15.06, 22.93], [4.23, 12.73, 23.62], [2.82, 10.35, 24.21], [4.24, 16.46, 24.95], [-2.77, 15.92, 13.1]], "top_of_the_easiest_route_A": [[-1.41, 13.68, 0.6], [-2.82, 15.96, 1.24], [-1.41, 9.91, 1.79], [-2.82, 14.15, 25.67], [-1.41, 11.72, 26.23], [-2.82, 9.44, 26.87], [1.41, 5.2, 0.6], [0.0, 7.48, 1.24], [1.41, 1.44, 1.79], [0.0, 5.68, 25.67], [1.41, 3.25, 26.23], [0.0, 0.96, 26.87], [1.41, 13.68, 0.6], [0.0, 15.96, 1.24], [1.41, 9.91, 1.79], [0.0, 14.15, 25.67], [1.41, 11.72, 26.23], [0.0, 9.44, 26.87], [4.24, 13.68, 0.6], [2.82, 15.96, 1.24], [4.24, 9.91, 1.79], [2.82, 14.15, 25.67], [4.24, 11.72, 26.23], [2.82, 9.44, 26.87], [-2.82, 12.21, 2.51], [-1.4, 14.57, 3.25], [-2.82, 8.48, 3.85], [-1.4, 10.8, 4.54], [-2.81, 13.15, 5.21], [-1.4, 15.53, 5.88], [-2.81, 9.39, 6.54], [-1.4, 11.75, 7.23], [-2.81, 14.08, 7.88], [-1.39, 16.45, 8.57], [-2.82, 10.32, 9.22], [-1.39, 12.68, 9.93], [-2.77, 15.01, 10.52], [-1.42, 8.92, 11.23], [-2.8, 11.25, 11.92], [-0.45, 14.72, 13.41], [-1.44, 11.97, 14.19], [-2.86, 9.52, 14.9], [-1.47, 15.67, 15.66], [-2.87, 13.27, 16.21], [-1.44, 10.92, 16.89], [-2.88, 17.01, 17.57], [-1.44, 14.64, 18.25], [-2.86, 12.29, 18.89], [-1.44, 9.93, 19.56], [-2.85, 16.05, 20.24], [-1.43, 13.69, 20.92], [-2.84, 11.34, 21.58], [-1.43, 8.96, 22.24], [-2.84, 15.08, 22.92], [-1.42, 12.74, 23.62], [-2.83, 10.36, 24.21], [-1.42, 16.46, 24.95], [0.01, 3.74, 2.52], [1.42, 6.1, 3.25], [0.01, 0.01, 3.85], [1.42, 2.33, 4.54], [0.01, 4.67, 5.21], [1.43, 7.05, 5.88], [0.01, 0.92, 6.54], [1.42, 3.26, 7.22], [0.02, 5.61, 7.88], [1.44, 7.98, 8.56], [0.01, 1.84, 9.24], [1.44, 4.2, 9.9], [0.02, 6.57, 10.5], [1.4, 0.44, 11.29], [0.02, 2.76, 11.92], [1.45, 5.2, 12.5], [-0.07, 7.5, 13.14], [1.39, 3.26, 14.31], [1.34, 7.1, 15.55], [-0.04, 4.76, 16.19], [1.36, 2.39, 16.92], [-0.05, 8.53, 17.55], [1.37, 6.17, 18.24], [-0.03, 3.82, 18.9], [1.4, 1.45, 19.58], [-0.03, 7.57, 20.24], [1.39, 5.21, 20.91], [-0.02, 2.87, 21.58], [1.4, 0.48, 22.25], [-0.02, 6.61, 22.92], [1.4, 4.27, 23.61], [-0.0, 1.89, 24.21], [1.41, 7.99, 24.95], [0.0, 12.22, 2.52], [1.42, 14.57, 3.25], [0.01, 8.48, 3.85], [1.42, 10.8, 4.53], [0.01, 13.15, 5.22], [1.42, 15.53, 5.88], [0.01, 9.39, 6.54], [1.43, 11.73, 7.2], [0.01, 14.1, 7.89], [1.42, 16.45, 8.56], [0.01, 10.32, 9.21], [1.43, 12.63, 9.85], [0.02, 15.0, 10.6], [1.42, 8.92, 11.23], [-0.0, 11.22, 11.92], [1.6, 13.57, 12.36], [0.07, 17.63, 13.98], [1.39, 11.76, 14.3], [-0.06, 9.54, 14.9], [1.34, 15.6, 15.51], [-0.05, 13.29, 16.16], [1.37, 10.89, 16.93], [-0.02, 17.01, 17.55], [1.38, 14.64, 18.22], [-0.03, 12.3, 18.89], [1.38, 9.93, 19.58], [-0.02, 16.04, 20.23], [1.39, 13.69, 20.9], [-0.02, 11.34, 21.57], [1.39, 8.96, 22.25], [-0.01, 15.08, 22.92], [1.4, 12.74, 23.61], [-0.01, 10.36, 24.21], [1.41, 16.46, 24.95], [2.83, 12.22, 2.52], [4.24, 14.57, 3.25], [2.84, 8.48, 3.85], [4.25, 10.8, 4.53], [2.84, 13.14, 5.21], [4.25, 15.52, 5.87], [2.84, 9.38, 6.54], [4.25, 11.73, 7.22], [2.84, 14.09, 7.87], [4.25, 16.46, 8.53], [2.86, 10.3, 9.23], [4.25, 12.66, 9.9], [2.86, 15.05, 10.48], [4.3, 8.85, 11.35], [2.86, 11.18, 11.92], [4.32, 13.65, 12.52], [2.75, 15.91, 13.15], [4.26, 11.66, 14.33], [2.82, 9.46, 14.89], [4.18, 15.56, 15.52], [2.79, 13.24, 16.18], [4.21, 10.85, 16.93], [2.79, 17.0, 17.53], [4.2, 14.64, 18.23], [2.8, 12.29, 18.89], [4.21, 9.93, 19.59], [2.8, 16.04, 20.23], [4.22, 13.68, 20.91], [2.8, 11.34, 21.58], [4.22, 8.95, 22.25], [2.81, 15.08, 22.92], [4.22, 12.74, 23.61], [2.82, 10.36, 24.21], [4.23, 16.47, 24.94], [-2.86, 15.88, 13.16]]}, "run_times": ["search for forms and paths on the learned potential PET-MAD, 16 runs (107 to 161 atoms): 1 to 1,405 s each on 8 vCPUs (AMD EPYC, Intel Xeon).", "search for forms and paths on the learned potential PET-MAD, 2 runs (159 to 161 atoms): 4,256 to 5,772 s each on 16 vCPUs (AMD EPYC).", "r²SCAN relaxations of forms, paths and saddles in the DFT code, 30 runs (107 to 161 atoms): 45 to 658 s each on 8 vCPUs (AMD EPYC, Intel Xeon).", "r²SCAN single point, with a search for lower electronic states, in the DFT code, 25 runs (159 to 161 atoms): 14 to 20 s each on one H200.", "PBEsol stresses of the perfect crystal, for its lattice, in the DFT code (1 atoms): 4 s on 16 vCPUs (AMD EPYC).", "PBEsol single point, with a search for lower electronic states, in the DFT code, 10 runs (159 to 161 atoms): 11 to 15 s each on one H200.", "RPBE stresses of the perfect crystal, for its lattice, in the DFT code (1 atoms): 4 s on 16 vCPUs (AMD EPYC).", "RPBE single point, with a search for lower electronic states, in the DFT code, 10 runs (159 to 161 atoms): 11 to 15 s each on one H200.", "r²SCAN single point, with a search for lower electronic states, in the DFT code (160 atoms): 141 s on 16 vCPUs (AMD EPYC).", "PBEsol single point, with a search for lower electronic states, in the DFT code (160 atoms): 86 s on 16 vCPUs (AMD EPYC).", "RPBE single point, with a search for lower electronic states, in the DFT code (160 atoms): 78 s on 16 vCPUs (AMD EPYC).", "r²SCAN single point, with a search for lower electronic states, in the DFT code, 6 runs (107 to 108 atoms): 85 to 119 s each on 8 vCPUs (AMD EPYC).", "PBEsol single point, with a search for lower electronic states, in the DFT code, 4 runs (107 to 108 atoms): 39 to 61 s each on 8 vCPUs (AMD EPYC).", "RPBE single point, with a search for lower electronic states, in the DFT code, 4 runs (107 to 108 atoms): 46 to 50 s each on 8 vCPUs (AMD EPYC)."]}